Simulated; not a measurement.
{"material": "P2₁3 OsSi(110) on F-43m AlP(110)", "family": "junctions of semiconductors and insulators", "design": {"substrate": "AlP", "film": "OsSi", "fit": 1}, "method": "One abrupt interface between two stoichiometric slabs in vacuum, at 0 K, with the film strained to the substrate. Indices are on the axes of each space group's standard setting. Each crystal was relaxed beforehand in r²SCAN+rVV10 in VASP. The learned potential PET-MAD ranked its faces and endings, and with D3 chose the arrangement, and but for magnetic metals and some other magnets set the film's thinning and inner displacements and each slab's far face, which DFT holds as they are. r²SCAN+rVV10 in our DFT code (PAW, 480 eV, dipole correction) relaxed up to 6 Å on each side of the interface, and the same atoms of each slab alone, for up to three pairs of endings. The values are those of the pair with the highest work of separation less the cost of its two cuts, which is the potential's less what the bare slabs gain in DFT. Band edges are those of the unstrained bulk crystals in HSE06, plus any spin–orbit shift from r²SCAN in VASP, lined up by the atoms' potentials in each slab's middle, and followed to the interface along any field there.", "check_against_measurements": {"summary": "The valence offsets were compared with published measurements on 103 pairs, whatever face was measured, and the conduction offsets on 40, many of them derived from measured gaps. They were 0.91 and 0.93 eV off (root mean square). Half of the valence offsets were within 0.38 eV, but 19 missed by over 1 eV, and the worst by 3.9 eV. Sorted afterwards, those with a face that is said to be made neutral by a partly filled plane, or with a warning of a field, did no better than predicting no change, and those with a gap of over 6 eV were about 1.2 eV off. The work and the dipole are unchecked. About a fifth of the library was added after this comparison: most of its magnets, ordered alloys and semimetals, every crystal of over 24 atoms, and those with Pr, Nd or a noble gas.", "properties": {"valence offset": {"bar": "missed, with a mean error in a change of 0.92 eV, against a bar of 0.35 and 1.76 for predicting no change", "least_change_taken_as_resolved": "0.95 eV"}, "conduction offset": {"bar": "missed, with a mean error in a change of 0.70 eV, against a bar of 0.35 and 1.42 for predicting no change", "least_change_taken_as_resolved": "0.95 eV"}}}, "known_limit": "Our DFT code often warns that a k-mesh, which is shifted off Γ, lacks the crystal's symmetry. For 107 bulk crystals with that warning, the HSE06 gaps were within 0.1 eV of VASP's. Its effect on the slabs is untested.", "warnings": ["Nothing tests how far the two crystals would react in time, or whether this interface could be grown. Other faces, endings or oxygen contents can give very different values."], "caution": "Some of these results are doubtful; see the notes after them.", "substrate": {"formula": "AlP", "space_group": "F-43m", "lattice_lengths_A": [5.464, 5.464, 5.464], "face": "(110)", "cells_in_the_ending": 1, "outer_planes_before_relaxing": "AlP, AlP at 1.9 Å", "on_the_relaxed_bare_face": "each element's outermost atom lies at a depth of 0.0 Å for P and 0.6 Å for Al", "hse06_gap_eV": 2.27, "r2scan_rvv10_gap_without_spin_orbit_coupling_eV": 1.86, "spin_orbit_coupling_included": false, "bare_ionisation_energy_eV": 6.28, "bare_electron_affinity_eV": 4.02}, "film": {"formula": "OsSi", "space_group": "P2_13", "lattice_lengths_A": [4.744, 4.744, 4.744], "face": "(110)", "cells_in_the_ending": 1, "outer_planes_before_relaxing": "Si, OsSi at 0.6 Å, Os₂ at 1.4 Å, OsSi at 2.3 Å", "on_the_relaxed_bare_face": "each element's outermost atom lies at a depth of 0.0 Å for Si and 0.6 Å for Os", "note": "The lattice lengths are the unstrained crystal's, and the bare levels the strained film's.", "hse06_gap_eV": 0.79, "r2scan_rvv10_gap_without_spin_orbit_coupling_eV": 0.62, "spin_orbit_coupling_included": true, "bare_ionisation_energy_eV": 5.46, "bare_electron_affinity_eV": 4.67}, "fit": "2 cells of OsSi(110) on 3 of AlP(110), with [1-10] along [1-1-2], in 63.3 Å² and 172 atoms; the film is strained by −0.3% and −0.3% in the plane and +0.4% along its normal", "values": {"valence_offset_eV": 1.67, "conduction_offset_eV": 0.2, "work_of_separation_J_per_m2": 2.12, "shortest_distance_across_A": 2.16, "interface_dipole_eV": 0.85, "alignment": "staggered (type II), with the lower conduction edge in AlP and the higher valence edge in OsSi"}, "standard_errors": {}, "definitions": {"valence_offset_eV": "The film's valence edge less the substrate's.", "conduction_offset_eV": "The film's conduction edge less the substrate's.", "work_of_separation_J_per_m2": "The energy to part the interface into two relaxed slabs, with the film still strained.", "shortest_distance_across_A": "The shortest distance between an atom of the substrate and one of the film.", "interface_dipole_eV": "How far joining raises the film's levels against the substrate's, from where a common vacuum level puts them."}, "search": ["the learned potential PET-MAD, with D3's dispersion, relaxed 32 placings, and has a work of separation of 2.31 J/m² for this one", "AlP ends, before relaxing and in one cell of its face, in AlP, AlP at 1.9 Å", "OsSi ends, before relaxing and in one cell of its face, in Si, OsSi at 0.6 Å, Os₂ at 1.4 Å, OsSi at 2.3 Å", "OsSi is chiral, and the search may have laid it in either hand"], "other_endings": [], "bonding": "shortest distance across 2.16 Å (Si–P, the film's atom first); contacts within 1.17 times their covalent radii and 0.7 Å of both atoms' shortest: Si–P 3.2 per nm² at 2.16–2.23 Å, Os–Al 9.5 per nm² at 2.42–2.89 Å, Os–P 6.3 per nm² at 2.49–2.62 Å, Si–Al 3.2 per nm² at 2.59–2.63 Å", "structure": {"cell_A": [[3.863, 5.464, 0.0], [-7.727, 5.464, 0.0], [0.0, 0.0, 56.0]], "symbols": "Al P Al P Al P Al P Al P Al P Al P Al P Al P Al P Al P Al P Al P Al P Al P Al P Al P Al P Al P Al P Al P Al P Al P Al P Al P Al P Al P Al P Al P Al P Si Os Si Os Os Os Si Si Si Os Si Os Os Os Si Si Si Os Si Os Os Os Si Si Si Os Si Os Os Os Si Si Si Os Si Os Os Os Si Si Si Os Si Os Os Os Si Si Si Os Si Os Os Os Si Si Si Os Si Os Os Os Si Si Si Os Si Os Os Os Si Si Si Os Si Os Os Os Si Si Si Os Si Os Os Os Si Si Si Os Si Os Os Os Si Si Si Os Si Os Os Os Si Si Si Os Si Os Os Os Si Si", "substrate_atoms": 60, "positions_from_the_learned_potential_A": [[-1.94, 7.79, 7.82], [-3.87, 6.69, 7.21], [-3.86, 5.47, 9.23], [-1.93, 9.56, 9.33], [-1.93, 8.18, 11.27], [-3.86, 6.81, 11.23], [-3.86, 5.46, 13.17], [-5.8, 4.1, 13.17], [-1.93, 8.2, 15.1], [-3.86, 6.83, 15.1], [-3.86, 5.46, 17.04], [-5.8, 4.1, 17.04], [-1.93, 8.2, 18.97], [-3.86, 6.83, 18.97], [-3.88, 5.47, 20.89], [-1.92, 9.51, 20.98], [-2.0, 8.2, 23.0], [-3.91, 6.82, 22.82], [-3.89, 5.45, 24.76], [-2.02, 9.57, 25.03], [-5.8, 7.79, 7.82], [-0.0, 1.22, 7.21], [-0.0, 0.0, 9.23], [1.93, 4.1, 9.33], [-5.79, 8.18, 11.27], [0.0, 1.34, 11.23], [0.0, 0.0, 13.17], [1.93, 4.1, 13.17], [1.93, 2.73, 15.1], [0.0, 1.37, 15.1], [0.0, 0.0, 17.04], [1.93, 4.1, 17.04], [1.93, 2.73, 18.97], [-0.0, 1.37, 18.97], [-3.84, 10.87, 20.86], [1.91, 4.11, 20.85], [1.84, 2.64, 22.65], [-0.03, 1.25, 22.81], [-0.21, 0.15, 24.97], [1.52, 4.16, 24.42], [-1.94, 2.33, 7.82], [-0.0, 6.69, 7.21], [-0.0, 5.47, 9.23], [-1.93, 4.1, 9.33], [-1.93, 2.72, 11.27], [0.0, 6.81, 11.23], [-0.0, 5.46, 13.17], [-1.93, 4.1, 13.17], [-1.93, 2.73, 15.1], [0.0, 6.83, 15.1], [-0.0, 5.46, 17.04], [-1.93, 4.1, 17.04], [-1.93, 2.73, 18.97], [0.0, 6.83, 18.97], [0.01, 5.52, 20.94], [-1.91, 4.17, 20.83], [-1.85, 2.72, 22.64], [0.02, 6.94, 22.91], [0.94, 6.4, 25.05], [-1.86, 4.11, 24.51], [-4.37, 6.1, 48.79], [-2.08, 5.34, 48.23], [-2.03, 7.75, 48.17], [-4.58, 4.12, 47.42], [-3.63, 9.49, 47.46], [-3.95, 6.83, 46.55], [-6.25, 5.99, 46.83], [-1.48, 5.98, 46.02], [-2.37, 8.83, 45.55], [-0.08, 8.2, 44.95], [-3.99, 5.09, 44.92], [-2.51, 6.87, 44.09], [-5.42, 6.85, 44.1], [-2.02, 9.59, 43.27], [-4.25, 8.79, 43.27], [-3.32, 3.34, 42.7], [-4.29, 6.07, 42.17], [-2.02, 5.49, 41.6], [-2.01, 7.86, 41.59], [-4.43, 4.12, 40.75], [-3.46, 9.59, 40.75], [-3.95, 6.86, 39.91], [-6.18, 6.06, 39.91], [-1.39, 6.07, 39.33], [-2.36, 8.8, 38.8], [-0.09, 8.22, 38.23], [-3.95, 5.13, 38.22], [-2.49, 6.86, 37.39], [-5.4, 6.86, 37.38], [-2.02, 9.59, 36.54], [-4.25, 8.79, 36.54], [-3.32, 3.34, 35.97], [-4.29, 6.07, 35.44], [-2.02, 5.49, 34.86], [-2.01, 7.86, 34.86], [-4.43, 4.12, 34.02], [-3.46, 9.59, 34.02], [-3.95, 6.86, 33.17], [-6.18, 6.06, 33.17], [-1.39, 6.07, 32.6], [-2.36, 8.8, 32.07], [-0.09, 8.22, 31.49], [-3.95, 5.13, 31.49], [-2.5, 6.86, 30.65], [-5.43, 6.87, 30.65], [-2.02, 9.6, 29.84], [-4.26, 8.82, 29.84], [-3.33, 3.32, 29.24], [-4.25, 6.02, 28.82], [-2.0, 5.36, 28.24], [-1.97, 7.85, 28.16], [-4.48, 4.2, 27.3], [-3.39, 9.67, 27.26], [-3.81, 6.92, 26.68], [-6.06, 6.25, 26.72], [-1.58, 6.22, 26.06], [-0.51, 3.36, 48.79], [1.78, 2.6, 48.23], [1.83, 5.01, 48.17], [-0.72, 1.39, 47.42], [0.24, 6.76, 47.46], [-0.08, 4.1, 46.55], [-2.39, 3.26, 46.83], [-5.34, 8.71, 46.02], [1.5, 6.1, 45.55], [3.79, 5.47, 44.95], [-0.13, 2.36, 44.92], [1.35, 4.13, 44.09], [-1.55, 4.12, 44.1], [1.85, 6.86, 43.27], [-0.38, 6.06, 43.27], [-7.18, 6.07, 42.7], [-0.42, 3.34, 42.17], [1.85, 2.76, 41.6], [1.85, 5.13, 41.59], [-0.56, 1.39, 40.75], [0.4, 6.86, 40.75], [-0.09, 4.12, 39.91], [-2.32, 3.33, 39.91], [-5.25, 8.8, 39.33], [1.51, 6.07, 38.8], [3.78, 5.49, 38.23], [-0.08, 2.4, 38.22], [1.37, 4.12, 37.39], [-1.53, 4.12, 37.38], [1.85, 6.86, 36.54], [-0.38, 6.06, 36.54], [-7.18, 6.07, 35.97], [-0.42, 3.34, 35.44], [1.85, 2.76, 34.86], [1.85, 5.13, 34.86], [-0.56, 1.39, 34.02], [0.4, 6.86, 34.02], [-0.09, 4.12, 33.17], [-2.32, 3.33, 33.17], [-5.25, 8.8, 32.6], [1.51, 6.07, 32.07], [3.78, 5.49, 31.49], [-0.08, 2.4, 31.49], [1.35, 4.15, 30.67], [-1.54, 4.11, 30.71], [-1.97, 1.41, 29.8], [-0.35, 6.04, 29.87], [-7.25, 6.1, 29.19], [-0.5, 3.4, 28.65], [1.79, 2.87, 28.17], [1.87, 5.22, 28.03], [-0.59, 1.48, 27.11], [0.29, 6.87, 27.33], [-0.17, 4.24, 26.26], [-2.4, 3.29, 26.53], [-5.09, 8.7, 26.01]], "relaxed_positions_A": [[-1.94, 7.79, 7.82], [-3.87, 6.69, 7.21], [-3.86, 5.47, 9.23], [-1.93, 9.56, 9.33], [-1.93, 8.18, 11.27], [-3.86, 6.81, 11.23], [-3.86, 5.46, 13.17], [-5.8, 4.1, 13.17], [-1.93, 8.2, 15.1], [-3.86, 6.83, 15.1], [-3.86, 5.46, 17.04], [-5.8, 4.1, 17.04], [-1.93, 8.2, 18.97], [-3.86, 6.83, 18.97], [-3.89, 5.47, 20.91], [-1.93, 9.51, 20.98], [-2.02, 8.23, 23.04], [-3.92, 6.82, 22.84], [-3.86, 5.44, 24.78], [-1.98, 9.54, 25.14], [-5.8, 7.79, 7.82], [-0.0, 1.22, 7.21], [-0.0, 0.0, 9.23], [1.93, 4.1, 9.33], [-5.79, 8.18, 11.27], [0.0, 1.34, 11.23], [0.0, 0.0, 13.17], [1.93, 4.1, 13.17], [1.93, 2.73, 15.1], [0.0, 1.37, 15.1], [0.0, 0.0, 17.04], [1.93, 4.1, 17.04], [1.93, 2.73, 18.97], [0.0, 1.37, 18.97], [-3.85, 10.87, 20.88], [1.9, 4.11, 20.86], [1.84, 2.65, 22.7], [-0.02, 1.23, 22.85], [-0.23, 0.18, 25.02], [1.51, 4.22, 24.44], [-1.94, 2.33, 7.82], [-0.0, 6.69, 7.21], [-0.0, 5.47, 9.23], [-1.93, 4.1, 9.33], [-1.93, 2.72, 11.27], [0.0, 6.81, 11.23], [0.0, 5.46, 13.17], [-1.93, 4.1, 13.17], [-1.93, 2.73, 15.1], [0.0, 6.83, 15.1], [0.0, 5.46, 17.04], [-1.93, 4.1, 17.04], [-1.93, 2.73, 18.97], [0.0, 6.83, 18.97], [0.0, 5.52, 20.95], [-1.91, 4.16, 20.84], [-1.85, 2.71, 22.67], [-0.0, 6.96, 22.89], [0.85, 6.42, 25.03], [-1.82, 4.13, 24.52], [-4.36, 6.12, 48.85], [-2.07, 5.36, 48.29], [-2.02, 7.77, 48.23], [-4.56, 4.14, 47.47], [-3.61, 9.52, 47.52], [-3.93, 6.86, 46.6], [-6.24, 6.01, 46.89], [-1.46, 6.0, 46.07], [-2.35, 8.85, 45.6], [-0.06, 8.22, 45.01], [-3.98, 5.11, 44.98], [-2.5, 6.89, 44.14], [-5.4, 6.88, 44.16], [-2.0, 9.61, 43.33], [-4.23, 8.82, 43.33], [-3.31, 3.36, 42.76], [-4.27, 6.09, 42.23], [-2.0, 5.51, 41.65], [-2.0, 7.88, 41.65], [-4.41, 4.15, 40.81], [-3.45, 9.61, 40.81], [-3.94, 6.88, 39.96], [-6.16, 6.09, 39.96], [-1.38, 6.09, 39.39], [-2.34, 8.82, 38.86], [-0.07, 8.25, 38.29], [-3.93, 5.15, 38.28], [-2.48, 6.88, 37.44], [-5.38, 6.88, 37.44], [-2.0, 9.61, 36.6], [-4.23, 8.82, 36.6], [-3.31, 3.36, 36.03], [-4.27, 6.09, 35.49], [-2.0, 5.51, 34.92], [-2.0, 7.88, 34.91], [-4.41, 4.15, 34.08], [-3.45, 9.61, 34.07], [-3.94, 6.88, 33.23], [-6.16, 6.09, 33.23], [-1.38, 6.09, 32.66], [-2.34, 8.82, 32.13], [-0.07, 8.25, 31.55], [-3.93, 5.15, 31.55], [-2.48, 6.88, 30.72], [-5.41, 6.89, 30.7], [-2.0, 9.61, 29.85], [-4.24, 8.85, 29.89], [-3.29, 3.33, 29.27], [-4.21, 6.04, 28.87], [-1.95, 5.45, 28.29], [-1.94, 7.89, 28.15], [-4.41, 4.21, 27.33], [-3.36, 9.67, 27.24], [-3.8, 6.93, 26.72], [-6.03, 6.27, 26.64], [-1.57, 6.24, 26.07], [-0.49, 3.39, 48.85], [1.8, 2.63, 48.29], [1.85, 5.04, 48.23], [-0.7, 1.41, 47.47], [0.25, 6.78, 47.52], [-0.07, 4.12, 46.6], [-2.37, 3.28, 46.89], [-5.33, 8.74, 46.07], [1.51, 6.12, 45.6], [3.8, 5.49, 45.01], [-0.11, 2.38, 44.98], [1.36, 4.16, 44.14], [-1.54, 4.14, 44.16], [1.86, 6.88, 43.33], [-0.37, 6.09, 43.33], [-7.17, 6.09, 42.76], [-0.41, 3.36, 42.23], [1.86, 2.78, 41.65], [1.86, 5.15, 41.65], [-0.55, 1.41, 40.81], [0.41, 6.88, 40.81], [-0.07, 4.15, 39.96], [-2.3, 3.35, 39.96], [-5.24, 8.83, 39.39], [1.52, 6.09, 38.86], [3.79, 5.51, 38.29], [-0.07, 2.42, 38.28], [1.38, 4.15, 37.44], [-1.52, 4.15, 37.44], [1.86, 6.88, 36.6], [-0.37, 6.09, 36.6], [-7.17, 6.09, 36.03], [-0.41, 3.36, 35.49], [1.86, 2.78, 34.92], [1.86, 5.15, 34.91], [-0.55, 1.41, 34.08], [0.41, 6.88, 34.07], [-0.07, 4.15, 33.23], [-2.3, 3.35, 33.23], [-5.24, 8.83, 32.66], [1.52, 6.09, 32.13], [3.79, 5.51, 31.55], [-0.07, 2.42, 31.55], [1.37, 4.17, 30.73], [-1.52, 4.12, 30.74], [-1.96, 1.41, 29.85], [-0.33, 6.07, 29.93], [-7.21, 6.1, 29.24], [-0.45, 3.43, 28.7], [1.84, 2.89, 28.21], [1.9, 5.24, 28.05], [-0.51, 1.5, 27.21], [0.35, 6.9, 27.35], [-0.13, 4.26, 26.34], [-2.34, 3.28, 26.51], [-5.11, 8.7, 26.01]], "largest_force_eV_per_A": 0.01}, "notes_on_the_results": {"warnings": ["Alone, the slab of OsSi has states deep in its gap, as a face that isn't fully reconstructed does. Its bare levels, the dipole and the work may therefore be far from a real surface's, and so may the line-up where the crystals hardly bond.", "The joined cell has next to no gap in r²SCAN, so the offsets depend on how the states there are filled.", "The joined cell has rearranged, moving an atom of Al in AlP by 1.3 Å, and another search could end elsewhere."]}, "run_times": ["structure search with the learned potential PET-MAD and D3 (172 atoms): 428 s on 16 vCPUs (AMD EPYC).", "r²SCAN+rVV10 potentials and edges of a bulk crystal in our DFT code, 2 runs (2 to 8 atoms): 5 to 12 s each on 16 vCPUs (AMD EPYC).", "HSE06 band edges of a bulk crystal in our DFT code, 2 runs (2 to 8 atoms): 4 to 7 s each on 16 vCPUs (AMD EPYC).", "r²SCAN+rVV10 relaxation of a slab in our DFT code, 3 runs (60 to 172 atoms): 60 to 2,334 s each on 16 vCPUs (AMD EPYC, Intel Xeon).", "r²SCAN+rVV10 single point of a slab in our DFT code, 3 runs (60 to 172 atoms): 15 to 358 s each on 16 vCPUs (AMD EPYC, Intel Xeon)."]}